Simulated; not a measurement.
{"property": "segregation of a dopant, solute or vacancy to a planar fault", "host": "GaN", "host_structure": "zinc-blende", "fault": "intrinsic stacking fault on (1 1 1)", "guest": "Fe on a site of Ga, neutral", "series": ["Guests on sites of Ga at the intrinsic stacking fault on (1 1 1) in zinc-blende GaN"], "definition": "A segregation energy is that of the cell with the guest at a site, less that with it at the reference, 10.1 Å from the fault's middle. A negative one means that the fault binds the guest. The record is for this charge alone, which needn't be the stable one.", "method": "r²SCAN, with plane waves and PAW, in a fixed periodic cell of 192 sites, in which the faults lie 21 Å apart and the guest 11.0 Å from its images. The learned potential PET-MAD, which knows no charge, relaxed 24 starts, with the guest or its neighbours pushed off each site. r²SCAN relaxed every atom, from each ideal site, shaken and without symmetry. The plane waves faded out smoothly about a cutoff of 510 eV, with Gaussian smearing of 0.01 eV, and energies are taken to zero width. The k-mesh was 2×2×1, shifted off Γ. The DFT code's search for lower electronic states ran on each final structure, and included magnetic ones. HSE06 and PBEsol repeated the main sites as single points on r²SCAN's structures, at 480 and 480 eV. The structures were scaled by 1.000 for PBEsol, which brings the pure host to that functional's own volume. There is no spin–orbit coupling, and no vibration or temperature. Neighbours are listed out to 2.38 Å, or to 1.22 times the nearest one's distance if that is more.", "known_errors": "No segregation energy has been checked against a measurement. Wider or longer cells moved ten guests' energies by 0.003 eV (3%) on average, and at most by 0.019. A search with about three times the starts, and harder shakes, changed one of 32 cases drawn at random by over 0.01 eV: an interstitial H, by 0.08. None of those guests had a lone pair.", "segregation_energy_on_the_site_nearest_the_fault's_middle_eV": {"r2SCAN": 0.008, "HSE06": 0.001, "PBEsol": 0.019}, "agreement": "A method is within 0.01 of zero, so the sign is unsure. They span 0.018, or 193% of their mean size.", "lowest_site_near_the_fault": {"height_ang": -2.27, "segregation_energy_eV": {"r2SCAN": -0.003, "HSE06": -0.003, "PBEsol": -0.002}}, "sites": [{"height_ang": 0.32, "segregation_energy_eV": {"r2SCAN": 0.008, "HSE06": 0.001, "PBEsol": 0.019}, "r2SCAN": {"without_the_guest": {"stacking": "hexagonal", "neighbours_ang": "4 N at 1.947", "bader_charge_e": 1.67}, "neighbours_ang": "1 N at 1.961, 3 N at 1.967", "move_off_the_site_ang": 0.0, "bader_charge_e": 1.54, "moment_muB": 3.91, "gap_on_a_mesh_that_misses_the_band_edges_eV": 2.11}}, {"height_ang": -2.27, "segregation_energy_eV": {"r2SCAN": -0.003, "HSE06": -0.003, "PBEsol": -0.002}, "r2SCAN": {"without_the_guest": {"stacking": "hexagonal", "neighbours_ang": "4 N at 1.948", "bader_charge_e": 1.66}, "neighbours_ang": "4 N at 1.964", "move_off_the_site_ang": 0.0, "bader_charge_e": 1.53, "moment_muB": 3.9, "gap_on_a_mesh_that_misses_the_band_edges_eV": 2.08}}, {"height_ang": 2.92, "segregation_energy_eV": {"r2SCAN": 0.01}, "r2SCAN": {"without_the_guest": {"stacking": "cubic", "neighbours_ang": "4 N at 1.947", "bader_charge_e": 1.66}, "neighbours_ang": "4 N at 1.966", "move_off_the_site_ang": 0.0, "bader_charge_e": 1.54, "moment_muB": 3.91, "gap_on_a_mesh_that_misses_the_band_edges_eV": 2.1}}, {"height_ang": -4.87, "segregation_energy_eV": {"r2SCAN": -0.002}, "r2SCAN": {"without_the_guest": {"stacking": "cubic", "neighbours_ang": "4 N at 1.948", "bader_charge_e": 1.66}, "neighbours_ang": "4 N at 1.964", "move_off_the_site_ang": 0.0, "bader_charge_e": 1.52, "moment_muB": 3.89, "gap_on_a_mesh_that_misses_the_band_edges_eV": 2.08}}, {"height_ang": 8.11, "segregation_energy_eV": {"r2SCAN": 0.0}, "r2SCAN": {"without_the_guest": {"stacking": "cubic", "neighbours_ang": "4 N at 1.948", "bader_charge_e": 1.66}, "neighbours_ang": "4 N at 1.964", "move_off_the_site_ang": 0.0, "bader_charge_e": 1.52, "moment_muB": 3.89, "gap_on_a_mesh_that_misses_the_band_edges_eV": 2.08}}, {"height_ang": -10.06, "role": "the reference", "stands_at_eV": 0.0, "r2SCAN": {"without_the_guest": {"stacking": "cubic", "neighbours_ang": "4 N at 1.948", "bader_charge_e": 1.66}, "neighbours_ang": "4 N at 1.964", "move_off_the_site_ang": 0.0, "bader_charge_e": 1.52, "moment_muB": 3.89, "gap_on_a_mesh_that_misses_the_band_edges_eV": 2.08}}], "change_in_the_fault's_energy_for_each_percent_of_those_sites_mJ_per_m2": {"about": "It's an estimate for dilute guests spread at random, with no segregation. One part sums the energies on the 4 atomic planes of Ga nearest the fault, and is uncertain by about 0.4, from the reference alone. The other is from the fault's own stress, as each per cent changes the lattice by +0.011%, taken as alike along all axes.", "r2SCAN": 0.2, "its_parts": {"from_the_sites": 0.2, "from_the_lattice": 0.0}}, "relaxation_volume_at_the_reference_from_the_cell's_pressure_r2SCAN_ang3": 0.8, "clean_fault_r2SCAN": {"energy_mJ_per_m2": -52.3, "expansion_along_the_normal_ang": -0.007, "volume_for_each_site_ang3": 11.38}, "perfect_crystal_r2SCAN": {"space_group": "F-43m (216)", "unstrained_cell_to_which_the_indices_refer": {"a_ang": 4.499, "b_ang": 4.499, "c_ang": 4.499, "alpha": 90.0, "beta": 90.0, "gamma": 90.0}, "bulk_modulus_at_fixed_shape_and_sites_GPa": 196, "unstrained_gap_eV": 2.18}, "structures_r2SCAN": {"about": "The atoms are those nearest the guest, in Å from it, with z along the fault's normal.", "cell_ang": [[9.543, -5.51, 0.0], [0.0, 11.019, 0.0], [0.0, 0.0, 20.771]], "at_a_height_of_0.32_ang": ["Fe 0.000 0.000 0.000", "N 0.000 0.000 1.961", "N -1.607 -0.928 -0.650", "N 0.000 1.856 -0.650", "N 1.607 -0.928 -0.650", "Ga -1.593 -0.920 -2.595", "Ga 0.000 1.839 -2.595", "Ga 1.593 -0.920 -2.595", "Ga -1.593 -0.920 2.597", "Ga 0.000 1.840 2.597", "Ga 1.593 -0.920 2.597", "Ga 3.184 0.001 0.003", "Ga -1.592 -2.758 0.003", "Ga 1.593 2.758 0.003", "Ga 1.592 -2.758 0.003", "Ga -3.185 0.001 0.003", "Ga -1.593 2.758 0.003", "N 0.000 0.000 -3.241"], "at_the_reference": ["Fe 0.000 0.000 0.000", "N 0.000 -1.852 -0.653", "N -1.604 0.926 -0.653", "N 1.604 0.926 -0.653", "N 0.000 0.000 1.966", "Ga 1.591 2.758 0.000", "Ga 3.184 -0.001 0.000", "Ga -1.593 -0.920 2.599", "Ga -1.593 -2.757 0.000", "Ga 1.593 -0.920 2.599", "Ga 1.593 -2.756 0.000", "Ga -3.184 -0.001 0.000", "Ga 0.000 1.839 2.599", "Ga -1.591 2.758 0.000", "Ga 1.591 0.919 -2.601", "Ga 0.000 -1.837 -2.601", "Ga -1.591 0.919 -2.601"]}, "run_times": ["r²SCAN relaxation of the perfect crystal, in the DFT code (2 atoms): 8 s on 8 vCPUs (AMD EPYC).", "r²SCAN relaxation of a fault, with single points of it and of the perfect crystal, in the DFT code (16 atoms): 32 s on 16 vCPUs (AMD EPYC).", "a search of a guest's sites and forms on the learned potential PET-MAD (192 atoms): 70 s on 16 vCPUs (Intel Xeon).", "r²SCAN runs of the wide cell without a guest, in the DFT code, 2 runs (192 atoms): 21 to 72 s each on 16 vCPUs (AMD EPYC, Intel Xeon).", "r²SCAN relaxation and single point of a guest at one site, in the DFT code, 6 runs (192 atoms): 536 to 1,916 s each on 16 vCPUs (AMD EPYC, Intel Xeon).", "HSE06 single points on r²SCAN's structures, in the DFT code (192 atoms): 88 s on one H100.", "PBEsol search for the perfect crystal's volume, in the DFT code (2 atoms): 4 s on 8 vCPUs (AMD EPYC).", "PBEsol single points on r²SCAN's structures, in the DFT code, 3 runs (192 atoms): 508 to 855 s each on 16 vCPUs (AMD EPYC 9755, Intel Xeon)."]}